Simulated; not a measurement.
{"material": "Fm-3m KBr(100) on P6₃/mmc InGaO₃(10-12)", "family": "junctions of semiconductors and insulators", "design": {"substrate": "InGaO3", "film": "KBr", "fit": 1}, "method": "One abrupt interface between two stoichiometric slabs in vacuum, at 0 K, with the film strained to the substrate. Indices are on the axes of each space group's standard setting. Each crystal was relaxed beforehand in r²SCAN+rVV10 in VASP. The learned potential PET-MAD ranked its faces and endings, and with D3 chose the arrangement, and but for magnetic metals and some other magnets set the film's thinning and inner displacements and each slab's far face, which DFT holds as they are. r²SCAN+rVV10 in our DFT code (PAW, 480 eV, dipole correction) relaxed up to 6 Å on each side of the interface, and the same atoms of each slab alone, for up to three pairs of endings. The values are those of the pair with the highest work of separation less the cost of its two cuts, which is the potential's less what the bare slabs gain in DFT. Band edges are those of the unstrained bulk crystals in HSE06, plus any spin–orbit shift from r²SCAN in VASP, lined up by the atoms' potentials in each slab's middle, and followed to the interface along any field there.", "check_against_measurements": {"summary": "The valence offsets were compared with published measurements on 103 pairs, whatever face was measured, and the conduction offsets on 40, many of them derived from measured gaps. They were 0.91 and 0.93 eV off (root mean square). Half of the valence offsets were within 0.38 eV, but 19 missed by over 1 eV, and the worst by 3.9 eV. Sorted afterwards, those with a face that is said to be made neutral by a partly filled plane, or with a warning of a field, did no better than predicting no change, and those with a gap of over 6 eV were about 1.2 eV off. The work and the dipole are unchecked. About a fifth of the library was added after this comparison: most of its magnets, ordered alloys and semimetals, every crystal of over 24 atoms, and those with Pr, Nd or a noble gas.", "properties": {"valence offset": {"bar": "missed, with a mean error in a change of 0.92 eV, against a bar of 0.35 and 1.76 for predicting no change", "least_change_taken_as_resolved": "0.95 eV"}, "conduction offset": {"bar": "missed, with a mean error in a change of 0.70 eV, against a bar of 0.35 and 1.42 for predicting no change", "least_change_taken_as_resolved": "0.95 eV"}}}, "known_limit": "Our DFT code often warns that a k-mesh, which is shifted off Γ, lacks the crystal's symmetry. For 107 bulk crystals with that warning, the HSE06 gaps were within 0.1 eV of VASP's. Its effect on the slabs is untested.", "warnings": ["Nothing tests how far the two crystals would react in time, or whether this interface could be grown. Other faces, endings or oxygen contents can give very different values."], "caution": "Some of these results are doubtful; see the notes after them.", "substrate": {"formula": "InGaO3", "space_group": "P6_3/mmc", "lattice_lengths_A": [3.322, 3.322, 12.027], "face": "(10-12)", "cells_in_the_ending": 1, "outer_planes_before_relaxing": "O₂, GaO at 0.9 Å, In₂ at 1.3 Å, GaO at 1.7 Å (the cut goes through a plane of O₄, and leaves it partly filled, with O₂)", "on_the_relaxed_bare_face": "each element's outermost atom lies at a depth of 0.0 Å for O, 0.9 Å for Ga and 1.0 Å for In", "hse06_gap_eV": 3.3, "r2scan_rvv10_gap_without_spin_orbit_coupling_eV": 2.19, "spin_orbit_coupling_included": true, "bare_ionisation_energy_eV": 9.21, "bare_electron_affinity_eV": 5.92}, "film": {"formula": "KBr", "space_group": "Fm-3m", "lattice_lengths_A": [6.545, 6.545, 6.545], "face": "(100)", "cells_in_the_ending": 1, "outer_planes_before_relaxing": "KBr, KBr at 3.3 Å", "on_the_relaxed_bare_face": "each element's outermost atom lies at a depth of 0.0 Å for Br and 0.0 Å for K", "note": "The lattice lengths are the unstrained crystal's, and the bare levels the strained film's.", "hse06_gap_eV": 5.52, "r2scan_rvv10_gap_without_spin_orbit_coupling_eV": 5.05, "spin_orbit_coupling_included": true, "bare_ionisation_energy_eV": 6.52, "bare_electron_affinity_eV": 1.0}, "fit": "4 cells of KBr(100) on 2 of InGaO₃(10-12), with [001] along [1-210], in 88.6 Å² and 188 atoms; the film is strained by +1.8% and +1.5% in the plane and −0.1% along its normal", "values": {"valence_offset_eV": 1.36, "conduction_offset_eV": 3.58, "work_of_separation_J_per_m2": 0.43, "shortest_distance_across_A": 2.61, "interface_dipole_eV": -1.34, "alignment": "staggered (type II), with the lower conduction edge in InGaO₃ and the higher valence edge in KBr"}, "standard_errors": {}, "definitions": {"valence_offset_eV": "The film's valence edge less the substrate's.", "conduction_offset_eV": "The film's conduction edge less the substrate's.", "work_of_separation_J_per_m2": "The energy to part the interface into two relaxed slabs, with the film still strained.", "shortest_distance_across_A": "The shortest distance between an atom of the substrate and one of the film.", "interface_dipole_eV": "How far joining raises the film's levels against the substrate's, from where a common vacuum level puts them."}, "search": ["the learned potential PET-MAD, with D3's dispersion, relaxed 32 placings, and has a work of separation of 0.47 J/m² for this one", "InGaO₃ ends, before relaxing and in one cell of its face, in O₂, GaO at 0.9 Å, In₂ at 1.3 Å, GaO at 1.7 Å (the cut goes through a plane of O₄, and leaves it partly filled, with O₂)", "KBr ends, before relaxing and in one cell of its face, in KBr, KBr at 3.3 Å"], "other_endings": [], "bonding": "shortest distance across 2.61 Å (K–O, the film's atom first); contacts within 1.17 times their covalent radii and 0.7 Å of both atoms' shortest: K–O 4.5 per nm² at 2.61–2.98 Å, Br–In 1.1 per nm² at 2.72 Å", "structure": {"cell_A": [[6.643, 0.0, 0.0], [0.0, 13.332, 0.0], [0.0, 0.0, 50.4]], "symbols": "O O Ga O In In O Ga O O O O Ga O In In O Ga O O O O Ga O In In O Ga O O O O Ga O In In O Ga O O O O Ga O In In O Ga O O O O Ga O In In O Ga O O O O Ga O In In O Ga O O O O Ga O In In O Ga O O O O Ga O In In O Ga O O O O Ga O In In O Ga O O O O Ga O In In O Ga O O O O Ga O In In O Ga O O O O Ga O In In O Ga O O O O Ga O In In O Ga O O K Br K Br K Br K Br K Br K Br K Br K Br K Br K Br K Br K Br K Br K Br K Br K Br K Br K Br K Br K Br K Br K Br K Br K Br", "substrate_atoms": 140, "positions_from_the_learned_potential_A": [[1.64, 6.36, 6.72], [1.66, 2.35, 7.0], [0.0, 2.12, 7.66], [6.64, 10.96, 7.49], [6.63, 5.93, 7.76], [1.66, 12.19, 8.14], [6.64, 0.28, 8.31], [0.0, 9.48, 8.61], [6.64, 7.76, 9.18], [0.0, 3.12, 9.3], [1.66, 10.02, 9.37], [1.67, 5.36, 9.28], [1.66, 3.62, 10.1], [1.66, 12.45, 10.29], [1.66, 7.05, 10.55], [0.0, 0.51, 10.58], [1.66, 1.82, 10.99], [1.66, 10.68, 11.14], [1.66, 8.87, 11.84], [1.66, 4.42, 11.88], [0.0, 11.05, 11.94], [3.32, 6.61, 11.87], [3.32, 4.83, 12.75], [0.0, 0.34, 12.77], [0.0, 8.37, 13.18], [1.66, 1.7, 13.18], [3.32, 3.06, 13.59], [0.0, 11.91, 13.61], [0.0, 10.14, 14.46], [0.0, 5.65, 14.48], [1.66, 12.32, 14.48], [1.66, 7.83, 14.5], [1.66, 6.07, 15.34], [1.66, 1.58, 15.36], [1.66, 9.61, 15.77], [0.0, 2.94, 15.77], [1.66, 4.3, 16.19], [1.66, 13.15, 16.21], [1.66, 11.38, 17.05], [1.66, 6.9, 17.07], [0.0, 0.23, 17.07], [3.32, 9.07, 17.09], [3.32, 7.31, 17.94], [0.0, 2.82, 17.96], [0.0, 10.85, 18.37], [1.66, 4.18, 18.37], [3.32, 5.55, 18.78], [0.0, 1.06, 18.8], [0.01, 12.61, 19.68], [6.64, 8.14, 19.63], [1.66, 1.46, 19.67], [1.66, 10.34, 19.71], [1.66, 8.54, 20.4], [1.66, 4.08, 20.58], [1.66, 12.16, 20.99], [6.64, 5.44, 20.96], [1.66, 6.79, 21.29], [1.66, 2.29, 21.42], [1.65, 0.53, 22.25], [1.66, 9.23, 22.17], [0.01, 2.72, 22.28], [3.32, 11.49, 22.4], [3.33, 9.74, 22.92], [0.03, 5.57, 23.22], [6.63, 13.32, 23.72], [1.66, 7.06, 23.44], [3.34, 8.27, 24.04], [0.0, 3.77, 23.87], [1.66, 3.64, 24.63], [1.64, 12.79, 24.78], [4.96, 6.36, 6.72], [4.99, 2.35, 7.0], [3.32, 2.12, 7.66], [3.32, 10.96, 7.49], [3.31, 5.93, 7.76], [4.98, 12.19, 8.14], [3.32, 0.28, 8.31], [3.32, 9.48, 8.61], [3.32, 7.76, 9.18], [3.32, 3.12, 9.3], [4.98, 10.02, 9.37], [4.99, 5.36, 9.28], [4.98, 3.62, 10.1], [4.98, 12.45, 10.29], [4.98, 7.05, 10.55], [3.32, 0.51, 10.58], [4.98, 1.82, 10.99], [4.98, 10.68, 11.14], [4.98, 8.87, 11.84], [4.98, 4.42, 11.88], [3.32, 11.05, 11.94], [6.64, 6.61, 11.87], [6.64, 4.83, 12.75], [3.32, 0.34, 12.77], [3.32, 8.37, 13.18], [4.98, 1.7, 13.18], [6.64, 3.06, 13.59], [3.32, 11.91, 13.61], [3.32, 10.14, 14.46], [3.32, 5.65, 14.48], [4.98, 12.32, 14.48], [4.98, 7.83, 14.5], [4.98, 6.07, 15.34], [4.98, 1.58, 15.36], [4.98, 9.61, 15.77], [3.32, 2.94, 15.77], [4.98, 4.3, 16.19], [4.98, 13.15, 16.21], [4.98, 11.38, 17.05], [4.98, 6.9, 17.07], [3.32, 0.23, 17.07], [6.64, 9.07, 17.09], [6.64, 7.31, 17.94], [3.32, 2.82, 17.96], [3.32, 10.85, 18.37], [4.98, 4.18, 18.37], [6.64, 5.55, 18.78], [3.32, 1.06, 18.8], [3.32, 12.61, 19.68], [3.33, 8.15, 19.63], [4.98, 1.48, 19.66], [4.98, 10.33, 19.69], [4.98, 8.52, 20.44], [4.98, 4.07, 20.59], [4.98, 12.12, 20.97], [3.33, 5.44, 20.97], [4.98, 6.8, 21.38], [4.98, 2.26, 21.44], [4.99, 0.49, 22.2], [4.99, 9.3, 22.15], [3.31, 2.7, 22.29], [6.64, 11.49, 22.4], [6.64, 9.74, 22.92], [3.3, 5.56, 23.23], [3.29, 0.03, 23.7], [4.99, 6.92, 23.64], [6.64, 8.28, 24.06], [3.32, 3.76, 23.87], [4.99, 3.35, 24.51], [4.95, 0.01, 24.86], [5.2, 5.24, 43.66], [5.2, 1.9, 43.68], [1.89, 5.25, 40.42], [5.19, 5.24, 40.41], [5.2, 5.24, 37.14], [5.2, 8.57, 37.14], [1.88, 5.24, 33.87], [5.2, 5.24, 33.87], [5.18, 5.21, 30.58], [5.21, 1.96, 30.65], [1.82, 5.08, 27.08], [5.09, 5.96, 26.24], [5.2, 11.9, 43.66], [5.2, 8.57, 43.68], [1.89, 11.91, 40.42], [5.19, 11.9, 40.41], [5.2, 11.9, 37.14], [5.2, 1.91, 37.14], [1.88, 11.9, 33.87], [5.2, 11.9, 33.87], [5.22, 11.94, 30.66], [5.19, 8.49, 30.6], [1.94, 12.01, 27.24], [5.29, 11.89, 27.61], [1.88, 8.57, 43.66], [1.88, 5.24, 43.68], [5.21, 8.58, 40.42], [1.87, 8.57, 40.41], [1.88, 8.57, 37.14], [1.88, 11.9, 37.14], [5.2, 8.57, 33.87], [1.88, 8.57, 33.87], [1.87, 8.58, 30.48], [1.86, 5.24, 30.54], [5.22, 8.87, 27.26], [1.86, 8.39, 27.27], [1.88, 1.9, 43.66], [1.88, 11.9, 43.68], [5.21, 1.91, 40.42], [1.87, 1.9, 40.41], [1.88, 1.91, 37.14], [1.88, 5.24, 37.14], [5.2, 1.91, 33.87], [1.88, 1.91, 33.87], [1.89, 1.85, 30.59], [1.89, 11.86, 30.68], [5.19, 1.69, 26.86], [1.91, 1.94, 27.49]], "relaxed_positions_A": [[1.64, 6.36, 6.72], [1.66, 2.35, 7.0], [0.0, 2.12, 7.66], [6.64, 10.96, 7.49], [6.63, 5.93, 7.76], [1.66, 12.19, 8.14], [6.64, 0.28, 8.31], [0.0, 9.48, 8.61], [6.64, 7.76, 9.18], [0.0, 3.12, 9.3], [1.66, 10.02, 9.37], [1.67, 5.36, 9.28], [1.66, 3.62, 10.1], [1.66, 12.45, 10.29], [1.66, 7.05, 10.55], [0.0, 0.51, 10.58], [1.66, 1.82, 10.99], [1.66, 10.68, 11.14], [1.66, 8.87, 11.84], [1.66, 4.42, 11.88], [0.0, 11.05, 11.94], [3.32, 6.61, 11.87], [3.32, 4.83, 12.75], [0.0, 0.34, 12.77], [0.0, 8.37, 13.18], [1.66, 1.7, 13.18], [3.32, 3.06, 13.59], [0.0, 11.91, 13.61], [0.0, 10.14, 14.46], [0.0, 5.65, 14.48], [1.66, 12.32, 14.48], [1.66, 7.83, 14.5], [1.66, 6.07, 15.34], [1.66, 1.58, 15.36], [1.66, 9.61, 15.77], [0.0, 2.94, 15.77], [1.66, 4.3, 16.19], [1.66, 13.15, 16.21], [1.66, 11.38, 17.05], [1.66, 6.9, 17.07], [0.0, 0.23, 17.07], [3.32, 9.07, 17.09], [3.32, 7.31, 17.94], [0.0, 2.82, 17.96], [0.0, 10.85, 18.37], [1.66, 4.18, 18.37], [3.32, 5.55, 18.78], [0.0, 1.06, 18.8], [0.01, 12.61, 19.67], [6.64, 8.14, 19.62], [1.66, 1.47, 19.65], [1.66, 10.33, 19.7], [1.66, 8.53, 20.41], [1.66, 4.08, 20.57], [1.66, 12.14, 21.01], [6.64, 5.43, 20.98], [1.66, 6.8, 21.3], [1.66, 2.28, 21.41], [1.66, 0.53, 22.23], [1.66, 9.27, 22.14], [0.01, 2.71, 22.26], [3.33, 11.5, 22.41], [3.33, 9.73, 22.9], [0.04, 5.54, 23.21], [6.65, 13.35, 23.72], [1.67, 7.03, 23.47], [3.35, 8.25, 23.99], [-0.0, 3.75, 23.87], [1.66, 3.6, 24.61], [1.67, 12.79, 24.75], [4.96, 6.36, 6.72], [4.99, 2.35, 7.0], [3.32, 2.12, 7.66], [3.32, 10.96, 7.49], [3.31, 5.93, 7.76], [4.98, 12.19, 8.14], [3.32, 0.28, 8.31], [3.32, 9.48, 8.61], [3.32, 7.76, 9.18], [3.32, 3.12, 9.3], [4.98, 10.02, 9.37], [4.99, 5.36, 9.28], [4.98, 3.62, 10.1], [4.98, 12.45, 10.29], [4.98, 7.05, 10.55], [3.32, 0.51, 10.58], [4.98, 1.82, 10.99], [4.98, 10.68, 11.14], [4.98, 8.87, 11.84], [4.98, 4.42, 11.88], [3.32, 11.05, 11.94], [6.64, 6.61, 11.87], [6.64, 4.83, 12.75], [3.32, 0.34, 12.77], [3.32, 8.37, 13.18], [4.98, 1.7, 13.18], [6.64, 3.06, 13.59], [3.32, 11.91, 13.61], [3.32, 10.14, 14.46], [3.32, 5.65, 14.48], [4.98, 12.32, 14.48], [4.98, 7.83, 14.5], [4.98, 6.07, 15.34], [4.98, 1.58, 15.36], [4.98, 9.61, 15.77], [3.32, 2.94, 15.77], [4.98, 4.3, 16.19], [4.98, 13.15, 16.21], [4.98, 11.38, 17.05], [4.98, 6.9, 17.07], [3.32, 0.23, 17.07], [6.64, 9.07, 17.09], [6.64, 7.31, 17.94], [3.32, 2.82, 17.96], [3.32, 10.85, 18.37], [4.98, 4.18, 18.37], [6.64, 5.55, 18.78], [3.32, 1.06, 18.8], [3.31, 12.61, 19.67], [3.33, 8.15, 19.62], [4.98, 1.49, 19.64], [4.98, 10.32, 19.67], [4.98, 8.51, 20.44], [4.98, 4.07, 20.59], [4.98, 12.1, 20.99], [3.33, 5.43, 20.98], [4.98, 6.8, 21.38], [4.98, 2.26, 21.44], [4.99, 0.49, 22.16], [4.99, 9.35, 22.11], [3.31, 2.69, 22.27], [6.64, 11.5, 22.41], [6.64, 9.73, 22.91], [3.29, 5.54, 23.23], [3.31, 0.05, 23.7], [4.99, 6.88, 23.66], [6.63, 8.26, 24.01], [3.32, 3.74, 23.87], [4.99, 3.32, 24.49], [4.97, 0.14, 24.84], [5.19, 5.22, 43.6], [5.19, 1.88, 43.62], [1.88, 5.22, 40.35], [5.18, 5.21, 40.34], [5.18, 5.22, 37.07], [5.18, 8.55, 37.07], [1.86, 5.22, 33.81], [5.18, 5.22, 33.81], [5.17, 5.2, 30.6], [5.19, 1.96, 30.49], [1.78, 5.04, 27.14], [5.07, 5.92, 26.21], [5.19, 11.88, 43.6], [5.19, 8.55, 43.62], [1.88, 11.89, 40.35], [5.18, 11.88, 40.34], [5.18, 11.88, 37.07], [5.18, 1.88, 37.07], [1.86, 11.88, 33.81], [5.18, 11.88, 33.81], [5.2, 11.93, 30.62], [5.18, 8.48, 30.54], [1.88, 11.97, 27.22], [5.23, 11.81, 27.53], [1.87, 8.55, 43.6], [1.86, 5.21, 43.62], [5.2, 8.56, 40.35], [1.86, 8.55, 40.34], [1.86, 8.55, 37.07], [1.86, 11.88, 37.07], [5.18, 8.55, 33.81], [1.86, 8.55, 33.81], [1.85, 8.56, 30.46], [1.85, 5.22, 30.44], [5.18, 8.8, 27.32], [1.82, 8.35, 27.13], [1.87, 1.88, 43.6], [1.86, 11.88, 43.62], [5.2, 1.89, 40.35], [1.86, 1.88, 40.34], [1.86, 1.88, 37.07], [1.86, 5.22, 37.07], [5.18, 1.88, 33.81], [1.86, 1.88, 33.81], [1.86, 1.84, 30.57], [1.88, 11.84, 30.58], [5.15, 1.66, 26.95], [1.87, 1.9, 27.45]], "largest_force_eV_per_A": 0.045}, "notes_on_the_results": {"warnings": ["Alone, the slab of InGaO₃ has states deep in its gap, as a face that isn't fully reconstructed does. Its bare levels, the dipole and the work may therefore be far from a real surface's, and so may the line-up where the crystals hardly bond.", "The joined cell has rearranged, moving an atom of Br in KBr by 1.3 Å, and another search could end elsewhere."]}, "run_times": ["structure search with the learned potential PET-MAD and D3 (188 atoms): 471 s on 16 vCPUs (AMD EPYC).", "r²SCAN+rVV10 potentials and edges of a bulk crystal in our DFT code, 2 runs (2 to 10 atoms): 4 to 6 s each on 16 vCPUs (AMD EPYC).", "HSE06 band edges of a bulk crystal in our DFT code, 2 runs (2 to 10 atoms): 8 to 13 s each on 16 vCPUs (AMD EPYC, Intel Xeon).", "r²SCAN+rVV10 relaxation of a slab in our DFT code, 3 runs (48 to 188 atoms): 26 to 1,163 s each on 16 vCPUs (AMD EPYC).", "r²SCAN+rVV10 single point of a slab in our DFT code, 3 runs (48 to 188 atoms): 58 to 199 s each on 16 vCPUs (AMD EPYC, Intel Xeon)."]}